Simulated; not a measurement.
{"series": "Adsorption of the compounds MCl4 on fluorinated β-Ga₂O₃(010), with 2.9 terminal F and 8.7 bridging F per nm²", "what_changes": "the central atom M", "about": "These values are gathered from the members' own records, and the series may have further members that aren't given here. A pair of members is compared in the methods that have both. The methods disagree on it if two put it in opposite orders, each by more than any stated margin, and it's otherwise too close to tell if one is within that margin. Signs are counted likewise. A percentage is null where the mean size is within the margin. Agreement between methods doesn't show that they're right.", "quantities": [{"quantity": "adsorption energy, in eV", "methods_and_checks": ["Plane-wave PAW DFT, with one adsorbate in a periodic slab's cell. A learned potential proposed the poses, r²SCAN+rVV10 relaxed the best, and the other functionals took its lowest structure, which they relaxed again on metals and left as it was elsewhere, so another form may be lower in them. Each value is for the lowest structure found in which the adsorbate stays whole, counted from the clean slab and the free adsorbate, and is negative for binding. A member that reacted in every start, or in effect in its lowest structure, is missing. Reactions weren't searched for and no barrier was calculated, so a member with no remark on a lower product may be only metastable too. Members can also differ in their cell, as each one's coverage shows, and unlike surfaces in their slab's thickness and in how fully they're ended."], "members": [{"member": "SiCl4", "note": "0.7 per nm²; Si bonded to the surface's F at 1.81 Å; counted from a metastable form of the clean slab; the search also met a lower product of a reaction, at -1.71 eV in r²SCAN+rVV10; its class is unchecked against measurements", "r²SCAN+rVV10": -0.78, "rev-vdW-DF2": -0.53, "RPBE-D3": -0.16, "HSE06-D3": -0.72, "ωB97M-V": -0.73}, {"member": "TiCl4", "note": "0.7 per nm²; Ti bonded to the surface's F at 2.00 Å; counted from a metastable form of the clean slab; its class is unchecked against measurements", "r²SCAN+rVV10": -1.5, "rev-vdW-DF2": -1.15, "RPBE-D3": -0.86, "HSE06-D3": -1.47, "ωB97M-V": -1.44}, {"member": "ZrCl4", "note": "0.7 per nm²; Zr bonded to the surface's F at 2.18 Å, with 1 Ga–F bond of the slab opened; counted from a metastable form of the clean slab; its class is unchecked against measurements", "r²SCAN+rVV10": -2.34, "rev-vdW-DF2": -1.68, "RPBE-D3": -0.91, "HSE06-D3": -2.19, "ωB97M-V": -2.32}, {"member": "HfCl4", "note": "0.7 per nm²; Hf bonded to the surface's F at 2.16 Å, with 1 Ga–F bond of the slab opened; counted from a metastable form of the clean slab; the search also met a lower product of a reaction, at -2.49 eV in r²SCAN+rVV10; its class is unchecked against measurements", "r²SCAN+rVV10": -2.27, "rev-vdW-DF2": -1.6, "RPBE-D3": -0.78, "HSE06-D3": -2.13, "ωB97M-V": -2.26}], "agreement": {"margin": 0.05, "all methods": {"on_each_member's_sign": {"agree": 4, "disagree": 0}, "on_each_pair's_order": {"agree": 4, "disagree": 1, "too_close_to_tell": 1}}, "rev-vdW-DF2 against r²SCAN+rVV10": {"on_each_member's_sign": {"agree": 4, "disagree": 0}, "on_each_pair's_order": {"agree": 6, "disagree": 0}, "mean_difference": 0.482, "mean_absolute_difference_as_percent_of_the_mean_size": 28.0, "mean_absolute_difference_in_changes_between_members_as_percent_of_their_mean_size": 28.8}, "RPBE-D3 against r²SCAN+rVV10": {"on_each_member's_sign": {"agree": 4, "disagree": 0}, "on_each_pair's_order": {"agree": 4, "disagree": 1, "too_close_to_tell": 1}, "mean_difference": 1.04, "mean_absolute_difference_as_percent_of_the_mean_size": 60.7, "mean_absolute_difference_in_changes_between_members_as_percent_of_their_mean_size": 62.4}, "HSE06-D3 against r²SCAN+rVV10": {"on_each_member's_sign": {"agree": 4, "disagree": 0}, "on_each_pair's_order": {"agree": 6, "disagree": 0}, "mean_difference": 0.095, "mean_absolute_difference_as_percent_of_the_mean_size": 5.5, "mean_absolute_difference_in_changes_between_members_as_percent_of_their_mean_size": 8.1}, "ωB97M-V against r²SCAN+rVV10": {"on_each_member's_sign": {"agree": 4, "disagree": 0}, "on_each_pair's_order": {"agree": 6, "disagree": 0}, "mean_difference": 0.035, "mean_absolute_difference_as_percent_of_the_mean_size": 2.0, "mean_absolute_difference_in_changes_between_members_as_percent_of_their_mean_size": 3.3}}}]}